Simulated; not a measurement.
{"series": "Reactions with HN(CH3)2 in the gas: protolysis, by its H–N(CH3)2, at a precursor's C2H5", "what_changes": "the precursor, which may be a fragment of one or the product of its earlier exchanges, and may never have been made", "about": "These values are gathered from the members' own records, and the series may have further members that aren't given here. A pair of members is compared in the methods that have both. The methods disagree on it if two put it in opposite orders, each by more than any stated margin, and it's otherwise too close to tell if one is within that margin. Signs are counted likewise. A percentage is null where the mean size is within the margin. Agreement between methods doesn't show that they're right.", "quantities": [{"quantity": "the reaction's enthalpy at 298 K, in kJ/mol", "methods_and_checks": ["Single points in def2-TZVPD in PySCF, on ωB97X-D3(BJ) structures (or in a few cases ωB97X-V's) that the learned potential OrbMol-v2 proposed, with harmonic thermal terms. Each is one reaction of free molecules in the gas, which was listed by rule, and the pair may react faster in another way. Against measurements on small molecules, ωB97M-V missed three of our five marks. Its reaction enthalpies are off by 7 kJ/mol on average (8%) in 27 cases with no transition metal, which passed, and by 20 (24%) in 14 with one, which missed. Its 16 rates of abstraction are off threefold on average, which passed. Its 12 other rates are off twentyfold, and their changes between like cases by 106%, which missed. The worst are its only two of transition metals: Ti(NMe2)4 with NH3 is ten million times too slow, for no known reason, and Fe(CO)4 with H2, which changes spin, 20,000 times too fast. Its 20 activation energies are off by 7 kJ/mol (42%), which missed. In that order CCSD(T), which lacks that Ti case, is off by 6%, 16%, elevenfold, eightfold and 21%. Four more cases have no calculated rate. Nearly all the rates are of silanes and germanes, and none is of Mo, W, Ru, Rh or Ir, nor of an exchange between centres, a silylation, an addition to an oxo or a transfer of O."], "members": [{"member": "Ru(C2H5)Cp(CO)2 + HN(CH3)2 → Ru(N(CH3)2)Cp(CO)2 + C2H6 (Cp is cyclopentadienyl, C5H5)", "note": "Its own record has doubts.", "ωB97M-V": 17.7, "PW6B95-D3(BJ)": 14.4, "PBE0-D3(BJ)": 18.7, "r²SCAN-D4": 7.3}, {"member": "Zn(C2H5)2 + HN(CH3)2 → Zn(N(CH3)2)(C2H5) + C2H6", "ωB97M-V": -41.3, "PW6B95-D3(BJ)": -43.2, "PBE0-D3(BJ)": -40.7, "r²SCAN-D4": -46.9}], "agreement": {"margin": 4.0, "all methods": {"on_each_member's_sign": {"agree": 2, "disagree": 0}, "on_each_pair's_order": {"agree": 1, "disagree": 0}}, "PW6B95-D3(BJ) against ωB97M-V": {"on_each_member's_sign": {"agree": 2, "disagree": 0}, "on_each_pair's_order": {"agree": 1, "disagree": 0}, "mean_difference": -2.6, "mean_absolute_difference_as_percent_of_the_mean_size": 8.8, "mean_absolute_difference_in_changes_between_members_as_percent_of_their_mean_size": 2.4}, "PBE0-D3(BJ) against ωB97M-V": {"on_each_member's_sign": {"agree": 2, "disagree": 0}, "on_each_pair's_order": {"agree": 1, "disagree": 0}, "mean_difference": 0.8, "mean_absolute_difference_as_percent_of_the_mean_size": 2.7, "mean_absolute_difference_in_changes_between_members_as_percent_of_their_mean_size": 0.7}, "r²SCAN-D4 against ωB97M-V": {"on_each_member's_sign": {"agree": 2, "disagree": 0}, "on_each_pair's_order": {"agree": 1, "disagree": 0}, "mean_difference": -8.0, "mean_absolute_difference_as_percent_of_the_mean_size": 27.1, "mean_absolute_difference_in_changes_between_members_as_percent_of_their_mean_size": 8.1}}}]}